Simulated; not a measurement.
{"material": "R-3 ZnTiO₃(0001) on Fm-3m Li₂O(111)", "family": "junctions of semiconductors and insulators", "design": {"substrate": "Li2O", "film": "ZnTiO3", "fit": 1}, "method": "One abrupt interface between two stoichiometric slabs in vacuum, at 0 K, with the film strained to the substrate. Indices are on the axes of each space group's standard setting. Each crystal was relaxed beforehand in r²SCAN+rVV10 in VASP. The learned potential PET-MAD ranked its faces and endings, and with D3 chose the arrangement, and but for magnetic metals and some other magnets set the film's thinning and inner displacements and each slab's far face, which DFT holds as they are. r²SCAN+rVV10 in our DFT code (PAW, 480 eV, dipole correction) relaxed up to 6 Å on each side of the interface, and the same atoms of each slab alone, for up to three pairs of endings. The values are those of the pair with the highest work of separation less the cost of its two cuts, which is the potential's less what the bare slabs gain in DFT. Band edges are those of the unstrained bulk crystals in HSE06, plus any spin–orbit shift from r²SCAN in VASP, lined up by the atoms' potentials in each slab's middle, and followed to the interface along any field there.", "check_against_measurements": {"summary": "The valence offsets were compared with published measurements on 103 pairs, whatever face was measured, and the conduction offsets on 40, many of them derived from measured gaps. They were 0.91 and 0.93 eV off (root mean square). Half of the valence offsets were within 0.38 eV, but 19 missed by over 1 eV, and the worst by 3.9 eV. Sorted afterwards, those with a face that is said to be made neutral by a partly filled plane, or with a warning of a field, did no better than predicting no change, and those with a gap of over 6 eV were about 1.2 eV off. The work and the dipole are unchecked. About a fifth of the library was added after this comparison: most of its magnets, ordered alloys and semimetals, every crystal of over 24 atoms, and those with Pr, Nd or a noble gas.", "properties": {"valence offset": {"bar": "missed, with a mean error in a change of 0.92 eV, against a bar of 0.35 and 1.76 for predicting no change", "least_change_taken_as_resolved": "0.95 eV"}, "conduction offset": {"bar": "missed, with a mean error in a change of 0.70 eV, against a bar of 0.35 and 1.42 for predicting no change", "least_change_taken_as_resolved": "0.95 eV"}}}, "known_limit": "Our DFT code often warns that a k-mesh, which is shifted off Γ, lacks the crystal's symmetry. For 107 bulk crystals with that warning, the HSE06 gaps were within 0.1 eV of VASP's. Its effect on the slabs is untested.", "warnings": ["Nothing tests how far the two crystals would react in time, or whether this interface could be grown. Other faces, endings or oxygen contents can give very different values."], "caution": "Some of these results are doubtful; see the notes after them.", "substrate": {"formula": "Li2O", "space_group": "Fm-3m", "lattice_lengths_A": [4.565, 4.565, 4.565], "face": "(111)", "cells_in_the_ending": 1, "outer_planes_before_relaxing": "Li, O at 0.7 Å, Li at 1.3 Å, Li at 2.6 Å", "on_the_relaxed_bare_face": "each element's outermost atom lies at a depth of 0.0 Å for Li and 0.6 Å for O", "hse06_gap_eV": 6.67, "r2scan_rvv10_gap_without_spin_orbit_coupling_eV": 5.72, "spin_orbit_coupling_included": false, "bare_ionisation_energy_eV": 4.97, "bare_electron_affinity_eV": -1.69}, "film": {"formula": "ZnTiO3", "space_group": "R-3", "lattice_lengths_A": [5.069, 5.069, 13.822], "face": "(0001)", "cells_in_the_ending": 1, "outer_planes_before_relaxing": "Zn, O₃ at 0.8 Å, Ti at 1.6 Å, Ti at 2.2 Å", "on_the_relaxed_bare_face": "each element's outermost atom lies at a depth of 0.0 Å for Zn, 0.3 Å for O and 1.2 Å for Ti", "note": "The lattice lengths are the unstrained crystal's, and the bare levels the strained film's.", "hse06_gap_eV": 4.76, "r2scan_rvv10_gap_without_spin_orbit_coupling_eV": 3.45, "spin_orbit_coupling_included": true, "bare_ionisation_energy_eV": 7.1, "bare_electron_affinity_eV": 2.34}, "fit": "3 cells of ZnTiO₃(0001) on 7 of Li₂O(111), with [01-10] along [2-31], in 63.2 Å² and 267 atoms; the film is strained by −2.7% and −2.7% in the plane and +2.5% along its normal", "values": {"valence_offset_eV": -0.63, "conduction_offset_eV": -2.53, "work_of_separation_J_per_m2": 1.3, "shortest_distance_across_A": 1.92, "interface_dipole_eV": 1.5, "alignment": "staggered (type II), with the lower conduction edge in ZnTiO₃ and the higher valence edge in Li₂O"}, "standard_errors": {}, "definitions": {"valence_offset_eV": "The film's valence edge less the substrate's.", "conduction_offset_eV": "The film's conduction edge less the substrate's.", "work_of_separation_J_per_m2": "The energy to part the interface into two relaxed slabs, with the film still strained.", "shortest_distance_across_A": "The shortest distance between an atom of the substrate and one of the film.", "interface_dipole_eV": "How far joining raises the film's levels against the substrate's, from where a common vacuum level puts them."}, "search": ["the learned potential PET-MAD, with D3's dispersion, relaxed 32 placings, and has a work of separation of 1.53 J/m² for this one", "Li₂O ends, before relaxing and in one cell of its face, in Li, O at 0.7 Å, Li at 1.3 Å, Li at 2.6 Å", "ZnTiO₃ ends, before relaxing and in one cell of its face, in Zn, O₃ at 0.8 Å, Ti at 1.6 Å, Ti at 2.2 Å"], "other_endings": [], "bonding": "shortest distance across 1.92 Å (O–Li, the film's atom first); contacts within 1.17 times their covalent radii and 0.7 Å of both atoms' shortest: O–Li 14.3 per nm² at 1.92–2.06 Å, Zn–O 4.8 per nm² at 1.97–1.98 Å, Zn–Li 4.8 per nm² at 2.55–2.56 Å, Ti–Li 1.6 per nm² at 2.62 Å", "structure": {"cell_A": [[-1.614, 8.386, 0.0], [-6.455, -5.591, 0.0], [0.0, 0.0, 50.4]], "symbols": "Li O Li Li O Li Li O Li Li O Li Li O Li Li O Li Li O Li Li O Li Li O Li Li O Li Li O Li Li O Li Li O Li Li O Li Li O Li Li O Li Li O Li Li O Li Li O Li Li O Li Li O Li Li O Li Li O Li Li O Li Li O Li Li O Li Li O Li Li O Li Li O Li Li O Li Li O Li Li O Li Li O Li Li O Li Li O Li Li O Li Li O Li Li O Li Li O Li Li O Li Li O Li Li O Li Li O Li Li O Li Li O Li Li O Li Li O Li Li O Li Li O Li Zn O O O Ti Ti O O O Zn Zn O O O Ti Ti O O O Zn Zn O O O Ti Ti O O O Zn Zn O O O Ti Ti O O O Zn Zn O O O Ti Ti O O O Zn Zn O O O Ti Ti O O O Zn Zn O O O Ti Ti O O O Zn Zn O O O Ti Ti O O O Zn Zn O O O Ti Ti O O O Zn Zn O O O Ti Ti O O O Zn Zn O O O Ti Ti O O O Zn Zn O O O Ti Ti O O O Zn", "substrate_atoms": 147, "positions_from_the_learned_potential_A": [[-4.84, -0.93, 7.31], [-6.45, -0.0, 7.94], [-3.22, -1.86, 8.6], [-6.46, -0.0, 9.91], [-3.22, -1.86, 10.57], [-4.84, -0.93, 11.21], [-3.23, -1.86, 12.52], [-4.84, -0.93, 13.18], [-6.46, 0.0, 13.84], [-4.84, -0.93, 15.16], [-6.46, 0.0, 15.81], [-3.23, -1.86, 16.47], [-6.46, 0.0, 17.79], [-3.23, -1.86, 18.45], [-4.84, -0.93, 19.11], [-3.21, -1.86, 20.42], [-4.86, -0.92, 21.04], [-6.45, 0.06, 21.72], [-4.87, -1.03, 22.99], [-4.84, -2.79, 23.6], [-3.58, -1.73, 24.59], [-6.45, 1.86, 7.31], [-8.07, 2.79, 7.94], [-4.84, 0.93, 8.6], [-1.61, 8.38, 9.91], [-4.84, 0.93, 10.57], [-6.45, 1.86, 11.21], [-4.84, 0.93, 12.52], [-6.46, 1.86, 13.18], [-8.07, 2.8, 13.84], [-6.46, 1.86, 15.16], [-8.07, 2.8, 15.81], [-4.84, 0.93, 16.47], [-8.07, 2.8, 17.79], [-4.84, 0.93, 18.45], [-6.46, 1.86, 19.11], [-4.84, 0.94, 20.4], [-6.48, 1.88, 21.1], [-0.06, -0.02, 21.73], [-6.58, 2.03, 23.25], [-6.28, 0.13, 23.74], [-4.61, 1.13, 23.41], [-3.23, 1.86, 7.31], [-4.84, 2.79, 7.94], [-1.61, 0.93, 8.6], [-4.84, 2.79, 9.91], [-1.61, 0.93, 10.57], [-3.23, 1.86, 11.21], [-1.61, 0.93, 12.52], [-3.23, 1.86, 13.18], [-4.84, 2.8, 13.84], [-3.23, 1.86, 15.16], [-4.84, 2.8, 15.81], [-1.61, 0.93, 16.47], [-4.84, 2.8, 17.79], [-1.61, 0.93, 18.45], [-3.23, 1.86, 19.11], [-1.63, 0.93, 20.4], [-3.23, 1.86, 21.03], [-4.84, 2.8, 21.72], [-1.91, 1.05, 23.4], [-3.3, -0.1, 23.62], [-3.24, 1.84, 25.21], [-4.84, 4.66, 7.31], [-4.84, -2.8, 7.94], [-3.22, 3.73, 8.6], [-4.84, -2.8, 9.91], [-3.22, 3.73, 10.57], [-4.84, 4.66, 11.21], [-3.23, 3.73, 12.52], [-4.84, 4.66, 13.18], [-4.84, -2.8, 13.84], [-4.84, 4.66, 15.16], [-4.84, -2.8, 15.81], [-3.23, 3.73, 16.47], [-4.84, -2.8, 17.79], [-3.23, 3.73, 18.45], [-4.84, 4.66, 19.11], [-3.23, 3.72, 20.39], [-4.82, 4.67, 21.05], [-4.84, -2.8, 21.65], [-4.92, 4.74, 22.99], [-4.9, 2.91, 23.63], [-3.18, 3.43, 23.43], [-6.45, -3.73, 7.31], [-1.61, 2.79, 7.94], [-6.45, 3.73, 8.6], [-1.61, 2.79, 9.91], [-6.45, 3.73, 10.57], [-6.45, -3.73, 11.21], [-6.46, 3.73, 12.52], [-6.46, -3.73, 13.18], [-1.61, 2.8, 13.84], [-6.46, -3.73, 15.16], [-1.61, 2.8, 15.81], [-6.46, 3.73, 16.47], [-1.61, 2.8, 17.79], [-6.46, 3.73, 18.45], [-6.46, -3.73, 19.11], [-6.46, 3.71, 20.42], [-6.46, -3.75, 21.04], [-1.62, 2.8, 21.71], [-6.36, -3.7, 22.99], [-0.2, 0.09, 23.74], [-6.17, 3.97, 24.59], [-1.61, 4.66, 7.31], [-3.23, 5.59, 7.94], [-6.45, -1.86, 8.6], [-3.23, 5.59, 9.91], [-6.45, -1.86, 10.57], [-1.61, 4.66, 11.21], [-6.46, -1.86, 12.52], [-1.61, 4.66, 13.18], [-3.23, 5.59, 13.84], [-1.61, 4.66, 15.16], [-3.23, 5.59, 15.81], [-6.46, -1.86, 16.47], [-3.23, 5.59, 17.79], [-6.46, -1.86, 18.45], [-1.61, 4.66, 19.11], [-6.47, -1.85, 20.42], [-1.59, 4.67, 21.09], [-3.18, 5.55, 21.73], [-1.41, 4.69, 23.24], [-1.49, 2.79, 23.62], [-6.41, -2.25, 24.6], [-1.61, -0.93, 7.31], [-3.23, -0.0, 7.94], [-1.61, 6.52, 8.6], [-3.23, -0.0, 9.91], [-1.61, 6.52, 10.57], [-1.61, -0.93, 11.21], [-1.61, 6.52, 12.52], [-1.61, -0.93, 13.18], [-3.23, -0.0, 13.84], [-1.61, -0.93, 15.16], [-3.23, -0.0, 15.81], [-1.61, 6.52, 16.47], [-3.23, -0.0, 17.79], [-1.61, 6.52, 18.45], [-1.61, -0.93, 19.11], [-1.62, 6.52, 20.42], [-1.61, -0.96, 21.1], [-3.23, -0.01, 21.71], [-1.69, -1.12, 23.24], [-3.21, 5.37, 23.75], [-1.63, 6.51, 24.97], [-3.78, 4.65, 43.09], [-1.7, 2.33, 42.78], [-6.04, -1.71, 42.78], [-1.98, 4.94, 42.78], [-1.63, 6.51, 41.91], [-1.09, 3.72, 41.44], [-7.51, 2.35, 40.54], [-3.14, 6.29, 40.54], [-7.13, -0.28, 40.54], [-3.78, 4.65, 39.62], [-1.63, 6.51, 38.97], [-5.97, -1.41, 38.06], [-2.28, 4.85, 38.06], [-1.48, 2.12, 38.06], [-1.09, 3.72, 37.21], [-3.78, 4.65, 36.67], [-6.97, -0.47, 35.81], [-2.59, 3.51, 35.81], [-6.62, -3.07, 35.81], [-1.63, 6.51, 34.91], [-1.09, 3.72, 34.24], [-2.2, 5.11, 33.34], [-6.58, 1.13, 33.34], [-0.94, -0.67, 33.34], [-3.78, 4.65, 32.49], [-1.63, 6.51, 31.94], [-3.21, 6.05, 31.09], [-6.9, -0.21, 31.09], [-7.69, 2.52, 31.09], [-1.1, 3.72, 30.21], [-3.8, 4.68, 29.52], [-1.66, 2.31, 28.67], [-6.02, -1.68, 28.56], [-2.03, 4.92, 28.64], [-1.63, 6.52, 27.77], [-1.11, 3.69, 27.27], [-7.42, 2.28, 26.37], [-3.14, 6.41, 26.38], [-7.24, -0.34, 26.37], [-3.67, 4.7, 25.55], [-0.55, 0.92, 43.09], [-6.54, 1.4, 42.78], [-4.43, 2.94, 42.78], [-5.21, -4.38, 42.78], [-4.85, -2.81, 41.91], [-5.93, 2.78, 41.44], [-4.28, -1.38, 40.54], [-6.37, -3.02, 40.54], [-5.52, 4.37, 40.54], [-0.55, 0.92, 39.62], [-4.85, -2.8, 38.97], [-4.35, 3.25, 38.06], [-5.51, -4.46, 38.06], [-6.32, 1.19, 38.06], [-5.93, 2.79, 37.21], [-0.55, 0.92, 36.67], [-5.36, 4.19, 35.81], [-7.43, 2.58, 35.81], [-5.0, 1.59, 35.81], [-4.86, -2.8, 34.91], [-5.93, 2.79, 34.24], [-5.43, -4.21, 33.34], [-3.35, -2.6, 33.34], [-5.78, -1.61, 33.34], [-0.55, 0.92, 32.49], [-4.85, -2.8, 31.94], [-6.43, -3.26, 31.09], [-5.28, 4.44, 31.09], [-4.46, -1.21, 31.09], [-5.93, 2.78, 30.21], [-0.52, 0.92, 29.52], [-6.5, 1.37, 28.64], [-4.43, 2.99, 28.67], [-5.25, -4.38, 28.56], [-4.86, -2.81, 27.63], [-5.9, 2.78, 27.28], [-4.29, -1.32, 26.33], [-6.42, -3.06, 26.33], [-5.47, 4.35, 26.34], [-0.56, 0.8, 25.54], [-5.39, -0.01, 43.09], [-3.31, -2.33, 42.78], [-1.2, -0.78, 42.78], [-3.59, 0.28, 42.78], [-3.24, 1.85, 41.91], [-2.7, -0.94, 41.44], [-2.67, 3.28, 40.54], [-4.76, 1.63, 40.54], [-2.29, 0.65, 40.54], [-5.39, -0.01, 39.62], [-3.24, 1.85, 38.97], [-1.12, -0.48, 38.06], [-3.89, 0.2, 38.06], [-3.09, -2.54, 38.06], [-2.7, -0.94, 37.21], [-5.39, -0.01, 36.67], [-2.13, 0.46, 35.81], [-4.21, -1.15, 35.81], [-3.39, 6.25, 35.81], [-3.24, 1.85, 34.91], [-2.7, -0.94, 34.24], [-3.81, 0.45, 33.34], [-1.74, 2.06, 33.34], [-4.17, 3.05, 33.34], [-5.39, -0.01, 32.49], [-3.24, 1.85, 31.94], [-4.82, 1.39, 31.09], [-2.05, 0.72, 31.09], [-2.85, 3.45, 31.09], [-2.7, -0.93, 30.21], [-5.41, -0.04, 29.52], [-3.3, -2.36, 28.56], [-1.19, -0.73, 28.64], [-3.63, 0.25, 28.67], [-3.24, 1.85, 27.82], [-2.72, -0.91, 27.28], [-2.72, 3.27, 26.43], [-4.73, 1.6, 26.44], [-2.27, 0.69, 26.44], [-5.49, 0.06, 25.54]], "relaxed_positions_A": [[-4.84, -0.93, 7.31], [-6.45, -0.0, 7.94], [-3.22, -1.86, 8.6], [-6.46, -0.0, 9.91], [-3.22, -1.86, 10.57], [-4.84, -0.93, 11.21], [-3.23, -1.86, 12.52], [-4.84, -0.93, 13.18], [-6.46, 0.0, 13.84], [-4.84, -0.93, 15.16], [-6.46, 0.0, 15.81], [-3.23, -1.86, 16.47], [-6.46, 0.0, 17.79], [-3.23, -1.86, 18.45], [-4.84, -0.93, 19.11], [-3.21, -1.86, 20.43], [-4.86, -0.92, 21.06], [-6.45, 0.06, 21.74], [-4.88, -1.04, 23.01], [-4.84, -2.8, 23.63], [-3.58, -1.73, 24.63], [-6.45, 1.86, 7.31], [-8.07, 2.79, 7.94], [-4.84, 0.93, 8.6], [-1.61, 8.38, 9.91], [-4.84, 0.93, 10.57], [-6.45, 1.86, 11.21], [-4.84, 0.93, 12.52], [-6.46, 1.86, 13.18], [-8.07, 2.8, 13.84], [-6.46, 1.86, 15.16], [-8.07, 2.8, 15.81], [-4.84, 0.93, 16.47], [-8.07, 2.8, 17.79], [-4.84, 0.93, 18.45], [-6.46, 1.86, 19.11], [-4.83, 0.94, 20.41], [-6.48, 1.87, 21.11], [-0.06, -0.03, 21.74], [-6.6, 2.02, 23.28], [-6.28, 0.13, 23.77], [-4.61, 1.13, 23.42], [-3.23, 1.86, 7.31], [-4.84, 2.79, 7.94], [-1.61, 0.93, 8.6], [-4.84, 2.79, 9.91], [-1.61, 0.93, 10.57], [-3.23, 1.86, 11.21], [-1.61, 0.93, 12.52], [-3.23, 1.86, 13.18], [-4.84, 2.8, 13.84], [-3.23, 1.86, 15.16], [-4.84, 2.8, 15.81], [-1.61, 0.93, 16.47], [-4.84, 2.8, 17.79], [-1.61, 0.93, 18.45], [-3.23, 1.86, 19.11], [-1.62, 0.94, 20.41], [-3.23, 1.86, 21.04], [-4.85, 2.8, 21.73], [-1.91, 1.04, 23.41], [-3.3, -0.11, 23.65], [-3.24, 1.85, 25.25], [-4.84, 4.66, 7.31], [-4.84, -2.8, 7.94], [-3.22, 3.73, 8.6], [-4.84, -2.8, 9.91], [-3.22, 3.73, 10.57], [-4.84, 4.66, 11.21], [-3.23, 3.73, 12.52], [-4.84, 4.66, 13.18], [-4.84, -2.8, 13.84], [-4.84, 4.66, 15.16], [-4.84, -2.8, 15.81], [-3.23, 3.73, 16.47], [-4.84, -2.8, 17.79], [-3.23, 3.73, 18.45], [-4.84, 4.66, 19.11], [-3.23, 3.72, 20.41], [-4.82, 4.67, 21.06], [-4.84, -2.8, 21.66], [-4.92, 4.74, 23.01], [-4.9, 2.91, 23.65], [-3.18, 3.42, 23.43], [-6.45, -3.73, 7.31], [-1.61, 2.79, 7.94], [-6.45, 3.73, 8.6], [-1.61, 2.79, 9.91], [-6.45, 3.73, 10.57], [-6.45, -3.73, 11.21], [-6.46, 3.73, 12.52], [-6.46, -3.73, 13.18], [-1.61, 2.8, 13.84], [-6.46, -3.73, 15.16], [-1.61, 2.8, 15.81], [-6.46, 3.73, 16.47], [-1.61, 2.8, 17.79], [-6.46, 3.73, 18.45], [-6.46, -3.73, 19.11], [-6.47, 3.71, 20.43], [-6.46, -3.75, 21.06], [-1.61, 2.8, 21.72], [-6.35, -3.7, 23.01], [-0.2, 0.1, 23.77], [-6.17, 3.96, 24.62], [-1.61, 4.66, 7.31], [-3.23, 5.59, 7.94], [-6.45, -1.86, 8.6], [-3.23, 5.59, 9.91], [-6.45, -1.86, 10.57], [-1.61, 4.66, 11.21], [-6.46, -1.86, 12.52], [-1.61, 4.66, 13.18], [-3.23, 5.59, 13.84], [-1.61, 4.66, 15.16], [-3.23, 5.59, 15.81], [-6.46, -1.86, 16.47], [-3.23, 5.59, 17.79], [-6.46, -1.86, 18.45], [-1.61, 4.66, 19.11], [-6.47, -1.84, 20.43], [-1.6, 4.67, 21.11], [-3.18, 5.55, 21.75], [-1.41, 4.7, 23.27], [-1.48, 2.79, 23.64], [-6.4, -2.24, 24.63], [-1.61, -0.93, 7.31], [-3.23, -0.0, 7.94], [-1.61, 6.52, 8.6], [-3.23, -0.0, 9.91], [-1.61, 6.52, 10.57], [-1.61, -0.93, 11.21], [-1.61, 6.52, 12.52], [-1.61, -0.93, 13.18], [-3.23, 0.0, 13.84], [-1.61, -0.93, 15.16], [-3.23, 0.0, 15.81], [-1.61, 6.52, 16.47], [-3.23, 0.0, 17.79], [-1.61, 6.52, 18.45], [-1.61, -0.93, 19.11], [-1.61, 6.52, 20.43], [-1.61, -0.96, 21.11], [-3.23, -0.01, 21.73], [-1.69, -1.13, 23.27], [-3.21, 5.37, 23.78], [-1.63, 6.51, 25.02], [-3.78, 4.65, 43.14], [-1.7, 2.33, 42.83], [-6.04, -1.71, 42.83], [-1.98, 4.94, 42.83], [-1.62, 6.51, 41.95], [-1.09, 3.72, 41.48], [-7.51, 2.35, 40.59], [-3.14, 6.29, 40.59], [-7.13, -0.28, 40.59], [-3.78, 4.65, 39.67], [-1.63, 6.51, 39.02], [-5.96, -1.41, 38.11], [-2.28, 4.85, 38.11], [-1.48, 2.12, 38.11], [-1.09, 3.72, 37.26], [-3.78, 4.65, 36.71], [-6.97, -0.47, 35.86], [-2.59, 3.51, 35.86], [-6.61, -3.07, 35.86], [-1.63, 6.51, 34.96], [-1.09, 3.72, 34.29], [-2.2, 5.11, 33.39], [-6.58, 1.13, 33.39], [-0.94, -0.67, 33.39], [-3.78, 4.65, 32.54], [-1.63, 6.51, 31.99], [-3.2, 6.05, 31.14], [-6.89, -0.21, 31.14], [-7.69, 2.52, 31.14], [-1.09, 3.72, 30.25], [-3.8, 4.68, 29.56], [-1.65, 2.31, 28.71], [-6.02, -1.68, 28.6], [-2.03, 4.92, 28.68], [-1.63, 6.51, 27.81], [-1.11, 3.69, 27.3], [-7.43, 2.29, 26.42], [-3.14, 6.4, 26.42], [-7.23, -0.33, 26.41], [-3.67, 4.7, 25.58], [-0.55, 0.92, 43.14], [-6.54, 1.4, 42.83], [-4.43, 2.94, 42.83], [-5.21, -4.38, 42.83], [-4.85, -2.81, 41.95], [-5.93, 2.78, 41.48], [-4.28, -1.38, 40.59], [-6.37, -3.02, 40.59], [-5.51, 4.37, 40.59], [-0.55, 0.92, 39.67], [-4.85, -2.8, 39.02], [-4.35, 3.25, 38.11], [-5.5, -4.46, 38.11], [-6.32, 1.19, 38.11], [-5.93, 2.79, 37.26], [-0.55, 0.92, 36.71], [-5.36, 4.19, 35.86], [-7.43, 2.58, 35.86], [-5.0, 1.59, 35.86], [-4.85, -2.8, 34.96], [-5.93, 2.79, 34.29], [-5.43, -4.21, 33.39], [-3.35, -2.6, 33.39], [-5.78, -1.61, 33.39], [-0.55, 0.92, 32.54], [-4.85, -2.8, 31.99], [-6.43, -3.26, 31.14], [-5.28, 4.44, 31.14], [-4.46, -1.21, 31.14], [-5.92, 2.78, 30.25], [-0.51, 0.92, 29.56], [-6.5, 1.37, 28.68], [-4.43, 3.0, 28.71], [-5.24, -4.38, 28.6], [-4.85, -2.8, 27.68], [-5.9, 2.78, 27.3], [-4.28, -1.32, 26.37], [-6.42, -3.05, 26.37], [-5.47, 4.35, 26.37], [-0.56, 0.81, 25.58], [-5.39, -0.01, 43.14], [-3.31, -2.33, 42.83], [-1.2, -0.78, 42.83], [-3.59, 0.28, 42.83], [-3.24, 1.85, 41.95], [-2.7, -0.94, 41.48], [-2.67, 3.28, 40.59], [-4.76, 1.63, 40.59], [-2.29, 0.65, 40.59], [-5.39, -0.01, 39.67], [-3.24, 1.85, 39.02], [-1.12, -0.48, 38.11], [-3.89, 0.2, 38.11], [-3.09, -2.54, 38.11], [-2.7, -0.94, 37.26], [-5.39, -0.01, 36.71], [-2.13, 0.46, 35.86], [-4.2, -1.15, 35.86], [-3.39, 6.25, 35.86], [-3.24, 1.85, 34.96], [-2.7, -0.94, 34.29], [-3.81, 0.45, 33.39], [-1.74, 2.06, 33.39], [-4.17, 3.05, 33.39], [-5.39, -0.01, 32.54], [-3.24, 1.85, 31.99], [-4.82, 1.39, 31.14], [-2.05, 0.72, 31.14], [-2.85, 3.45, 31.14], [-2.7, -0.93, 30.25], [-5.41, -0.04, 29.56], [-3.29, -2.35, 28.61], [-1.19, -0.73, 28.68], [-3.64, 0.25, 28.71], [-3.24, 1.86, 27.88], [-2.71, -0.91, 27.3], [-2.71, 3.27, 26.48], [-4.73, 1.6, 26.48], [-2.27, 0.69, 26.49], [-5.48, 0.06, 25.58]], "largest_force_eV_per_A": 0.052}, "notes_on_the_results": {"warnings": ["In the slab of ZnTiO₃, the elements' potentials have shifted from the bulk's by amounts that differ by 0.32 eV, and their mean places its edges.", "The joined cell has rearranged, moving an atom of Li in Li₂O by 2.1 Å, and another search could end elsewhere."]}, "run_times": ["structure search with the learned potential PET-MAD and D3 (267 atoms): 975 s on 16 vCPUs (AMD EPYC).", "r²SCAN+rVV10 potentials and edges of a bulk crystal in our DFT code, 2 runs (3 to 10 atoms): 4 to 10 s each on 16 vCPUs (AMD EPYC).", "HSE06 band edges of a bulk crystal in our DFT code, 2 runs (3 to 10 atoms): 4 to 10 s each on 16 vCPUs (AMD EPYC).", "r²SCAN+rVV10 relaxation of a slab in our DFT code, 3 runs (120 to 267 atoms): 29 to 1,514 s each on 16 vCPUs (AMD EPYC, Intel Xeon).", "r²SCAN+rVV10 single point of a slab in our DFT code, 3 runs (120 to 267 atoms): 44 to 1,586 s each on 16 vCPUs (AMD EPYC, Intel Xeon)."]}